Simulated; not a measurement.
{"material": "Fm-3m YH₂(111) on P2₁/c Ba₃P₁₄(10-1)", "family": "metals on semiconductors and insulators", "design": {"substrate": "Ba3P14", "film": "YH2", "fit": 1}, "method": "One abrupt interface between two stoichiometric slabs in vacuum, at 0 K, with the film strained to the substrate. Indices are on the axes of each space group's standard setting. Each crystal was relaxed beforehand in r²SCAN+rVV10 in VASP. The learned potential PET-MAD ranked its faces and endings, and with D3 chose the arrangement, and but for magnetic metals and some other magnets set the film's thinning and inner displacements and each slab's far face, which DFT holds as they are. r²SCAN+rVV10 in our DFT code (PAW, 480 eV, dipole correction) relaxed up to 6 Å on each side of the interface, and the same atoms of each slab alone, for up to three pairs of endings. The values are those of the pair with the highest work of separation less the cost of its two cuts, which is the potential's less what the bare slabs gain in DFT. Band edges are those of the unstrained bulk crystals in HSE06, plus any spin–orbit shift from r²SCAN in VASP, lined up by the atoms' potentials in each slab's middle, and followed to the interface along any field there.", "check_against_measurements": {"summary": "The barriers were compared with published measurements on 249 pairs, whatever face was measured and with a pair's two barriers related by its measured gap, and were 0.45 eV off for electrons and 0.53 for holes (root mean square), with the largest misses on wide gaps. Their differences between two substrates under one metal beat predicting none, though for electrons only narrowly without the gaps of over 5 eV, but those between two metals on one substrate didn't: they were 0.44 eV off against 0.38, though 70% of those measured at 0.2 eV or more had the right sign. The works were compared with those of 62 pairs, mostly from liquid drops on ceramics or glass and then raised by 28% (the median by which the solid metals' calculated surface energies exceed their liquids' measured surface tensions), and were 0.76 J/m² too high on average, most of all on nitrides, SiC and diamond, and their differences were worse than predicting none (1.04 against 0.54 J/m²). The dipole is unchecked. Where two metals' barriers were calculated to differ by 0.65 eV or more, the measured difference was typically a third of that, so a ranking of metals is the calculation's, and may not hold in real contacts. The 25 electron barriers that were calculated at 0.6 eV or less, with 1.5 eV or more for holes, were 0.5 eV too low on average. About a fifth of the library was added after this comparison: most of its magnets, ordered alloys and semimetals, every crystal of over 24 atoms, and those with Pr, Nd or a noble gas. Eleven electron barriers with those metals, seven of them Cr's, were then 0.77 eV off, or 0.43 without Cr on BN, which was 2.2 eV too low. Three more were stopped unfinished.", "properties": {"electron barrier": {"bar": "missed, with an error in a change of substrate of 0.63 eV, against a bar of 0.40 and 1.31 for predicting no change", "least_change_taken_as_resolved": "0.65 eV"}, "hole barrier": {"bar": "missed, with an error in a change of substrate of 0.80 eV, against a bar of 0.40 and 1.71 for predicting no change", "least_change_taken_as_resolved": "0.8 eV"}}, "failed": {"a barrier's change between two metals on one substrate": "an error of 0.44 eV, against a bar of 0.40 and 0.38 for predicting no change", "work of separation": "an error in a change of 1.04 J/m², against a bar of 0.45 and 0.54 for predicting no change"}}, "known_limit": "Against measurements of liquid metals on crystals with a gap, this method's works of separation did worse than predicting no change. They are those of ideal, clean faces, and can be many times the measured ones, above all on diamond, SiC and nitrides.", "warnings": ["Only those faces of Ba₃P₁₄ that have small cells were tried, so it may have one of lower energy.", "Nothing tests how far the two crystals would react in time, or whether this interface could be grown. Other faces, endings or oxygen contents can give very different values."], "caution": "Some of these results are doubtful; see the notes after them.", "substrate": {"formula": "Ba3P14", "space_group": "P2_1/c", "lattice_lengths_A": [6.536, 12.994, 11.892], "face": "(10-1)", "cells_in_the_ending": 1, "outer_planes_before_relaxing": "P, P at 0.4 Å, Ba at 0.8 Å, P₂ at 1.8 Å (the cut goes through a plane of P₅, and leaves it partly filled, with P)", "on_the_relaxed_bare_face": "each element's outermost atom lies at a depth of 0.0 Å for P and 1.2 Å for Ba", "hse06_gap_eV": 2.43, "r2scan_rvv10_gap_without_spin_orbit_coupling_eV": 1.98, "spin_orbit_coupling_included": true, "bare_ionisation_energy_eV": 5.18, "bare_electron_affinity_eV": 2.74}, "film": {"formula": "YH2", "space_group": "Fm-3m", "lattice_lengths_A": [5.192, 5.192, 5.192], "face": "(111)", "cells_in_the_ending": 1, "outer_planes_before_relaxing": "H, Y at 0.7 Å, H at 1.5 Å, H at 3.0 Å", "on_the_relaxed_bare_face": "each element's outermost atom lies at a depth of 0.0 Å for H and 0.9 Å for Y", "note": "The lattice lengths are the unstrained crystal's, and the bare levels the strained film's.", "bare_work_function_eV": 2.91}, "fit": "11 cells of YH₂(111) on 1 of Ba₃P₁₄(10-1), with [2-31] along [101], in 129.8 Å² and 234 atoms; the film is strained by +4.1% and −2.9% in the plane and −0.1% along its normal", "values": {"electron_barrier_eV": 0.53, "hole_barrier_eV": 1.9, "work_of_separation_J_per_m2": 0.53, "shortest_distance_across_A": 2.64, "interface_dipole_eV": -0.36}, "standard_errors": {}, "definitions": {"electron_barrier_eV": "The substrate's conduction edge less the Fermi level.", "hole_barrier_eV": "The Fermi level less the substrate's valence edge.", "work_of_separation_J_per_m2": "The energy to part the interface into two relaxed slabs, with the film still strained.", "shortest_distance_across_A": "The shortest distance between an atom of the substrate and one of the film.", "interface_dipole_eV": "How far joining raises the film's levels against the substrate's, from where a common vacuum level puts them."}, "search": ["the learned potential PET-MAD, with D3's dispersion, relaxed 32 placings, and has a work of separation of 0.85 J/m² for this one", "Ba₃P₁₄ ends, before relaxing and in one cell of its face, in P, P at 0.4 Å, Ba at 0.8 Å, P₂ at 1.8 Å (the cut goes through a plane of P₅, and leaves it partly filled, with P)", "YH₂ ends, before relaxing and in one cell of its face, in H, Y at 0.7 Å, H at 1.5 Å, H at 3.0 Å"], "other_endings": [], "bonding": "shortest distance across 2.64 Å (H–P, the film's atom first); contacts within 1.17 times their covalent radii and 0.7 Å of both atoms' shortest: Y–P 11.6 per nm² at 2.76–3.33 Å, Y–Ba 0.8 per nm² at 4.08 Å", "structure": {"cell_A": [[9.986, 0.0, 0.0], [0.0, 12.994, 0.0], [0.0, 0.0, 46.08]], "symbols": "P P Ba P P P P P Ba P P P P P P P Ba Ba P P P P P P P Ba P P P P P P P Ba Ba P P P P P P P Ba P P P P P P P Ba Ba P P P P P P P Ba P P P P P P P Ba Ba P P P P P P P Ba P P P P P P P Ba Ba P P P P P P P Ba P P P P P Ba P P H Y H H Y H H Y H H Y H H Y H H Y H H Y H H Y H H Y H H Y H H Y H H Y H H Y H H Y H H Y H H Y H H Y H H Y H H Y H H Y H H Y H H Y H H Y H H Y H H Y H H Y H H Y H H Y H H Y H H Y H H Y H H Y H H Y H H Y H H Y H H Y H H Y H H Y H H Y H H Y H H Y H H Y H H Y H H Y H", "substrate_atoms": 102, "positions_from_the_learned_potential_A": [[2.06, 5.46, 6.67], [2.89, 3.46, 7.05], [9.08, 4.78, 7.89], [4.71, 3.88, 8.2], [1.55, 2.73, 8.64], [2.1, 6.17, 8.69], [8.72, 8.34, 8.87], [6.65, 7.5, 9.09], [9.95, 12.92, 9.65], [3.83, 5.17, 9.67], [6.99, 0.93, 9.9], [1.7, 4.38, 10.05], [8.32, 6.6, 10.28], [8.81, 10.0, 10.22], [7.95, 2.84, 10.4], [5.65, 8.83, 10.45], [3.97, 2.03, 10.83], [1.33, 8.31, 11.38], [9.69, 2.36, 11.65], [7.35, 9.34, 11.72], [6.57, 3.61, 11.9], [6.95, 0.13, 11.91], [3.65, 11.07, 12.04], [8.29, 7.41, 12.25], [1.54, 11.88, 12.32], [5.14, 6.48, 12.61], [8.66, 1.06, 13.04], [1.96, 5.66, 13.22], [6.59, 1.92, 13.26], [3.25, 12.89, 13.33], [3.72, 9.43, 13.46], [2.86, 3.7, 13.6], [0.6, 10.6, 13.75], [8.87, 4.54, 14.02], [6.34, 11.03, 14.57], [4.63, 4.1, 14.84], [2.36, 10.2, 14.99], [1.5, 2.93, 15.13], [1.98, 6.39, 15.26], [8.62, 8.42, 15.33], [3.27, 12.17, 15.36], [6.5, 7.6, 15.58], [0.1, 0.0, 15.93], [3.69, 5.39, 16.28], [6.92, 0.83, 16.5], [1.57, 4.57, 16.53], [8.21, 6.6, 16.6], [8.69, 10.06, 16.73], [7.83, 2.8, 16.87], [5.57, 8.89, 17.02], [3.85, 1.96, 17.29], [1.32, 8.46, 17.84], [9.59, 2.39, 18.11], [7.33, 9.29, 18.26], [6.47, 3.56, 18.4], [6.94, 0.11, 18.53], [3.6, 11.07, 18.6], [8.24, 7.32, 18.63], [1.48, 11.89, 18.85], [5.07, 6.5, 19.2], [8.66, 1.1, 19.55], [1.9, 5.67, 19.77], [6.54, 1.92, 19.8], [3.2, 12.89, 19.87], [3.67, 9.43, 20.0], [2.81, 3.7, 20.14], [0.55, 10.6, 20.29], [8.82, 4.54, 20.56], [6.29, 11.03, 21.11], [4.57, 4.1, 21.38], [2.31, 10.2, 21.53], [1.45, 2.93, 21.67], [1.92, 6.36, 21.79], [8.44, 8.25, 21.86], [3.19, 12.19, 21.92], [6.29, 7.59, 22.18], [0.01, 0.16, 22.44], [3.64, 5.37, 22.85], [7.72, 2.56, 23.57], [1.51, 4.54, 23.11], [7.94, 6.49, 23.24], [8.62, 9.99, 23.16], [8.05, 3.71, 25.41], [5.49, 8.99, 23.62], [4.41, 2.1, 23.82], [0.89, 8.16, 24.17], [9.12, 2.27, 26.66], [7.35, 9.26, 24.78], [6.05, 3.77, 26.37], [7.29, 0.54, 24.33], [2.63, 10.86, 24.54], [8.03, 7.26, 25.3], [0.62, 11.67, 25.27], [4.94, 6.59, 25.62], [7.61, 0.76, 26.54], [5.63, 1.77, 27.14], [2.46, 12.86, 25.65], [3.23, 9.35, 26.01], [0.15, 10.53, 27.11], [5.54, 11.52, 25.9], [2.22, 10.25, 27.65], [2.95, 12.33, 27.66], [4.64, 5.38, 39.41], [2.53, 5.01, 38.48], [3.13, 7.01, 37.81], [2.53, 5.03, 36.28], [3.13, 7.04, 35.52], [4.65, 5.5, 34.78], [3.14, 7.04, 33.29], [4.67, 5.51, 32.53], [2.53, 5.15, 31.8], [4.66, 5.52, 30.24], [2.53, 5.2, 29.62], [3.19, 7.14, 28.68], [7.36, 7.74, 39.41], [5.25, 7.37, 38.48], [5.86, 9.38, 37.81], [5.25, 7.39, 36.28], [5.86, 9.4, 35.52], [7.37, 7.86, 34.78], [5.87, 9.43, 33.28], [7.38, 7.9, 32.53], [5.27, 7.52, 31.8], [7.38, 7.94, 30.24], [5.26, 7.55, 29.62], [5.82, 9.58, 28.68], [1.01, 6.56, 39.41], [8.88, 6.19, 38.48], [9.49, 8.2, 37.81], [8.88, 6.21, 36.28], [9.49, 8.22, 35.52], [1.02, 6.68, 34.78], [9.48, 8.25, 33.28], [1.0, 6.69, 32.56], [8.87, 6.36, 31.73], [0.98, 6.69, 30.29], [8.86, 6.39, 29.51], [9.55, 8.34, 28.87], [6.46, 11.29, 39.41], [4.34, 10.91, 38.48], [4.95, 12.92, 37.81], [4.34, 10.94, 36.28], [4.95, 12.94, 35.52], [6.47, 11.4, 34.78], [4.94, 12.98, 33.26], [6.49, 11.43, 32.55], [4.37, 11.08, 31.87], [6.49, 11.41, 30.28], [4.37, 11.03, 29.71], [4.98, 0.04, 29.43], [0.1, 10.1, 39.41], [7.97, 9.73, 38.48], [8.58, 11.74, 37.81], [7.97, 9.76, 36.28], [8.58, 11.76, 35.52], [0.11, 10.22, 34.78], [8.58, 11.8, 33.26], [0.09, 10.26, 32.55], [7.99, 9.92, 31.71], [0.03, 10.27, 30.29], [8.02, 9.92, 29.42], [8.55, 11.96, 29.13], [3.73, 8.92, 39.41], [1.62, 8.55, 38.48], [2.23, 10.56, 37.81], [1.62, 8.57, 36.28], [2.22, 10.58, 35.52], [3.74, 9.04, 34.78], [2.22, 10.6, 33.28], [3.77, 9.03, 32.59], [1.62, 8.71, 31.91], [3.78, 9.0, 30.35], [1.63, 8.69, 29.76], [2.23, 10.7, 30.55], [5.55, 1.84, 39.41], [3.44, 1.46, 38.48], [4.04, 3.47, 37.81], [3.43, 1.49, 36.28], [4.04, 3.49, 35.52], [5.56, 1.95, 34.78], [4.02, 3.51, 33.26], [5.53, 2.0, 32.52], [3.43, 1.62, 31.72], [5.47, 2.07, 30.29], [3.47, 1.59, 29.4], [3.9, 3.7, 28.75], [9.18, 0.65, 39.41], [7.07, 0.28, 38.48], [7.67, 2.29, 37.81], [7.07, 0.31, 36.28], [7.67, 2.31, 35.52], [9.19, 0.77, 34.78], [7.65, 2.35, 33.25], [9.17, 0.81, 32.54], [7.06, 0.47, 31.72], [9.21, 0.84, 30.25], [7.06, 0.48, 29.44], [7.66, 2.5, 29.48], [2.82, 12.47, 39.41], [0.71, 12.09, 38.48], [1.32, 1.11, 37.81], [0.71, 12.12, 36.28], [1.32, 1.13, 35.52], [2.84, 12.59, 34.78], [1.3, 1.15, 33.26], [2.81, 12.61, 32.55], [0.67, 12.28, 31.75], [2.78, 12.76, 30.37], [0.7, 12.3, 29.5], [1.29, 1.34, 28.99], [8.27, 4.2, 39.41], [6.16, 3.82, 38.48], [6.76, 5.83, 37.81], [6.16, 3.85, 36.28], [6.76, 5.85, 35.52], [8.28, 4.32, 34.78], [6.77, 5.89, 33.26], [8.26, 4.35, 32.5], [6.17, 3.98, 31.7], [8.23, 4.42, 30.18], [6.1, 3.96, 29.26], [6.72, 6.08, 28.7], [1.92, 3.02, 39.41], [9.79, 2.64, 38.48], [0.41, 4.65, 37.81], [9.79, 2.67, 36.28], [0.41, 4.67, 35.52], [1.93, 3.14, 34.78], [0.39, 4.68, 33.27], [1.91, 3.15, 32.52], [9.74, 2.81, 31.71], [1.91, 3.19, 30.25], [9.77, 2.86, 29.43], [0.45, 4.9, 28.69]], "relaxed_positions_A": [[2.06, 5.46, 6.67], [2.89, 3.46, 7.05], [9.08, 4.78, 7.89], [4.71, 3.88, 8.2], [1.55, 2.73, 8.64], [2.1, 6.17, 8.69], [8.72, 8.34, 8.87], [6.65, 7.5, 9.09], [9.95, 12.92, 9.65], [3.83, 5.17, 9.67], [6.99, 0.93, 9.9], [1.7, 4.38, 10.05], [8.32, 6.6, 10.28], [8.81, 10.0, 10.22], [7.95, 2.84, 10.4], [5.65, 8.83, 10.45], [3.97, 2.03, 10.83], [1.33, 8.31, 11.38], [9.69, 2.36, 11.65], [7.35, 9.34, 11.72], [6.57, 3.61, 11.9], [6.95, 0.13, 11.91], [3.65, 11.07, 12.04], [8.29, 7.41, 12.25], [1.54, 11.88, 12.32], [5.14, 6.48, 12.61], [8.66, 1.06, 13.04], [1.96, 5.66, 13.22], [6.59, 1.92, 13.26], [3.25, 12.89, 13.33], [3.72, 9.43, 13.46], [2.86, 3.7, 13.6], [0.6, 10.6, 13.75], [8.87, 4.54, 14.02], [6.34, 11.03, 14.57], [4.63, 4.1, 14.84], [2.36, 10.2, 14.99], [1.5, 2.93, 15.13], [1.98, 6.39, 15.26], [8.62, 8.42, 15.33], [3.27, 12.17, 15.36], [6.5, 7.6, 15.58], [0.1, 0.0, 15.93], [3.69, 5.39, 16.28], [6.92, 0.83, 16.5], [1.57, 4.57, 16.53], [8.21, 6.6, 16.6], [8.69, 10.06, 16.73], [7.83, 2.8, 16.87], [5.57, 8.89, 17.02], [3.85, 1.96, 17.29], [1.32, 8.46, 17.84], [9.59, 2.39, 18.11], [7.33, 9.29, 18.26], [6.47, 3.56, 18.4], [6.94, 0.11, 18.53], [3.6, 11.07, 18.6], [8.24, 7.32, 18.63], [1.48, 11.89, 18.85], [5.07, 6.5, 19.2], [8.66, 1.1, 19.55], [1.9, 5.67, 19.77], [6.54, 1.92, 19.8], [3.2, 12.89, 19.87], [3.67, 9.43, 20.0], [2.81, 3.7, 20.14], [0.55, 10.6, 20.29], [8.82, 4.54, 20.56], [6.29, 11.03, 21.11], [4.57, 4.1, 21.38], [2.31, 10.2, 21.53], [1.45, 2.93, 21.67], [1.92, 6.38, 21.8], [8.46, 8.28, 21.8], [3.19, 12.2, 21.91], [6.32, 7.57, 22.11], [0.0, 0.2, 22.54], [3.63, 5.39, 22.84], [7.71, 2.58, 23.5], [1.52, 4.54, 23.1], [7.98, 6.53, 23.18], [8.62, 10.03, 23.08], [8.06, 3.78, 25.3], [5.47, 8.94, 23.54], [4.45, 2.1, 23.91], [0.93, 8.28, 24.23], [9.27, 2.43, 26.55], [7.32, 9.3, 24.68], [6.1, 3.8, 26.36], [7.31, 0.57, 24.33], [2.75, 11.0, 24.54], [8.02, 7.31, 25.22], [0.66, 11.57, 25.23], [4.96, 6.6, 25.75], [7.81, 0.88, 26.54], [5.76, 1.79, 27.14], [2.31, 12.91, 25.61], [3.39, 9.42, 25.95], [0.25, 10.35, 27.16], [5.68, 11.61, 26.17], [2.37, 10.31, 27.63], [2.98, 12.4, 27.66], [4.63, 5.33, 39.41], [2.52, 4.95, 38.49], [3.13, 6.96, 37.82], [2.52, 4.98, 36.29], [3.13, 6.99, 35.53], [4.64, 5.45, 34.78], [3.13, 6.98, 33.31], [4.67, 5.45, 32.52], [2.55, 5.11, 31.81], [4.68, 5.49, 30.24], [2.56, 5.15, 29.65], [3.22, 7.1, 28.62], [7.36, 7.69, 39.41], [5.25, 7.32, 38.49], [5.85, 9.33, 37.82], [5.24, 7.34, 36.29], [5.85, 9.35, 35.53], [7.37, 7.81, 34.78], [5.85, 9.37, 33.32], [7.37, 7.85, 32.55], [5.28, 7.47, 31.84], [7.37, 7.87, 30.28], [5.27, 7.53, 29.7], [5.87, 9.55, 28.66], [1.0, 6.51, 39.41], [8.88, 6.14, 38.49], [9.48, 8.15, 37.82], [8.88, 6.16, 36.29], [9.48, 8.17, 35.53], [1.01, 6.63, 34.78], [9.49, 8.19, 33.3], [1.01, 6.63, 32.55], [8.88, 6.32, 31.79], [1.0, 6.65, 30.3], [8.86, 6.33, 29.62], [9.5, 8.28, 28.92], [6.45, 11.24, 39.41], [4.34, 10.86, 38.49], [4.94, 12.87, 37.82], [4.34, 10.89, 36.29], [4.94, 12.89, 35.53], [6.46, 11.35, 34.78], [4.94, 12.92, 33.29], [6.48, 11.37, 32.57], [4.34, 11.03, 31.91], [6.5, 11.38, 30.31], [4.36, 11.02, 29.76], [5.08, -0.06, 29.17], [0.1, 10.05, 39.41], [7.97, 9.68, 38.49], [8.57, 11.69, 37.82], [7.97, 9.7, 36.29], [8.57, 11.71, 35.53], [0.11, 10.17, 34.78], [8.58, 11.75, 33.29], [0.06, 10.21, 32.57], [7.98, 9.87, 31.77], [0.05, 10.22, 30.32], [8.03, 9.89, 29.57], [8.55, 11.91, 29.05], [3.73, 8.87, 39.41], [1.61, 8.5, 38.49], [2.22, 10.51, 37.82], [1.61, 8.52, 36.29], [2.22, 10.53, 35.53], [3.74, 8.99, 34.78], [2.22, 10.55, 33.28], [3.76, 8.96, 32.59], [1.61, 8.67, 31.87], [3.74, 8.97, 30.32], [1.59, 8.66, 29.71], [2.19, 10.67, 30.51], [5.54, 1.79, 39.41], [3.43, 1.41, 38.49], [4.04, 3.42, 37.82], [3.43, 1.44, 36.29], [4.03, 3.44, 35.53], [5.55, 1.9, 34.78], [4.02, 3.47, 33.29], [5.54, 1.95, 32.53], [3.43, 1.59, 31.73], [5.57, 2.0, 30.32], [3.53, 1.55, 29.5], [3.94, 3.64, 28.76], [9.17, 0.6, 39.41], [7.06, 0.23, 38.49], [7.67, 2.24, 37.82], [7.06, 0.25, 36.29], [7.67, 2.26, 35.53], [9.18, 0.72, 34.78], [7.66, 2.3, 33.27], [9.19, 0.76, 32.56], [7.08, 0.42, 31.79], [9.25, 0.81, 30.27], [7.09, 0.45, 29.58], [7.71, 2.45, 29.21], [2.82, 12.42, 39.41], [0.71, 12.04, 38.49], [1.31, 1.06, 37.82], [0.7, 12.07, 36.29], [1.31, 1.08, 35.53], [2.83, 12.53, 34.78], [1.31, 1.11, 33.28], [2.83, 12.6, 32.58], [0.71, 12.23, 31.76], [2.86, 12.68, 30.39], [0.71, 12.26, 29.53], [1.31, 1.3, 28.97], [8.27, 4.15, 39.41], [6.15, 3.77, 38.49], [6.76, 5.78, 37.82], [6.15, 3.8, 36.29], [6.76, 5.8, 35.53], [8.28, 4.27, 34.78], [6.77, 5.82, 33.29], [8.27, 4.31, 32.51], [6.17, 3.93, 31.72], [8.23, 4.34, 30.19], [6.13, 3.92, 29.32], [6.71, 6.1, 28.7], [1.91, 2.97, 39.41], [9.78, 2.59, 38.49], [0.4, 4.6, 37.82], [9.78, 2.62, 36.29], [0.4, 4.62, 35.53], [1.92, 3.08, 34.78], [0.4, 4.64, 33.3], [1.91, 3.12, 32.53], [9.77, 2.75, 31.74], [1.94, 3.14, 30.25], [9.8, 2.85, 29.47], [0.47, 4.89, 28.72]], "largest_force_eV_per_A": 0.071}, "notes_on_the_results": {"warnings": ["Ba₃P₁₄'s bare levels, and so the dipole, are those of its partly filled plane, and may be far from a real surface's. So may the line-up, where the crystals hardly bond.", "The joined cell has rearranged, moving an atom of P in Ba₃P₁₄ by 2.2 Å and an atom of H in YH₂ by 1.7 Å, and another search could end elsewhere."]}, "run_times": ["structure search with the learned potential PET-MAD and D3 (234 atoms): 748 s on 16 vCPUs (Intel Xeon).", "r²SCAN+rVV10 potentials and edges of a bulk crystal in our DFT code (34 atoms): 13 s on 16 vCPUs (AMD EPYC).", "HSE06 band edges of a bulk crystal in our DFT code (34 atoms): 10 s on 60 vCPUs (AMD EPYC).", "r²SCAN+rVV10 relaxation of a slab in our DFT code, 3 runs (102 to 234 atoms): 143 to 830 s each on 16 vCPUs (Intel Xeon).", "r²SCAN+rVV10 single point of a slab in our DFT code (234 atoms): 435 s on 60 vCPUs (Intel Xeon).", "r²SCAN+rVV10 single point of a slab in our DFT code, 2 runs (102 to 132 atoms): 95 to 463 s each on 16 vCPUs (Intel Xeon)."]}